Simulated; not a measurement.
{"formula": "Y4SiBr6", "space_group": "Pbam", "property": "plasma frequency and Fermi velocity", "method": {"name": "r²SCAN+rVV10", "program": "The DFT code and BoltzTraP2 26.3.1", "known_error": "In our tests on 28 metals, its plasma frequencies missed the measured ones by 13% in the median and were mostly too high, most of all in the magnets Fe and FeSn, at 1.7 and 2.6 times the measured."}, "notes": ["BoltzTraP2 interpolated the bands from 384 irreducible k-points. The sums over the Fermi surface are at 300 K, without spin–orbit coupling. The plasma frequency is Drude's, unscreened. All electrons are taken to have one mean free path λ, which isn't calculated. Correlations that make electrons heavier are left out."], "caution": "Some of these results are doubtful; see the notes after them.", "values": {"plasma_frequency_eV": 1.85, "rms_fermi_velocity_1e5_m_per_s": 3.76, "resistivity_times_mean_free_path_1e-16_ohm_m2": 56.9, "lowest_plasma_frequency_eV": 0.42, "highest_plasma_frequency_eV": 3.15, "resistivity_times_mean_free_path_along_best_axis_1e-16_ohm_m2": 20.0, "resistivity_times_mean_free_path_along_worst_axis_1e-16_ohm_m2": 755}, "structure": {"cell": {"a": 13.069, "b": 13.861, "c": 4.028}, "sites": [["Y", "4g", 0.1198, 0.1596, 0], ["Y", "4h", 0.1188, 0.9207, 0.5], ["Si", "2a", 0, 0, 0], ["Br", "4g", 0.2564, 0.8364, 0], ["Br", "4h", 0.0019, 0.2592, 0.5], ["Br", "4h", 0.2414, 0.5883, 0.5]], "relaxed_in": "r²SCAN+rVV10", "starting_structure": "a guess, made by putting other elements into another crystal's structure, and relaxing or resizing it with learned potentials"}, "ground_state": {"method": "r²SCAN+rVV10", "program": "dft", "energy_above_hull_meV_per_atom": 0, "magnetic_order": "none"}, "notes_on_the_results": {"notes": ["The plasma frequency is 3.15 eV along c, 0.42 along b and 0.42 along a, with a root mean square of 1.85. On their own k-mesh, these sums have 0.31 states per eV and atom at the Fermi level.", "The resistivity times λ is 20.0 × 10⁻¹⁶ Ω m² along c, 706 along a and 755 along b, with a harmonic mean of 56.9.", "Its free electrons move almost only along one direction. Such a metal often opens a gap by a Peierls distortion, which needs a larger cell or less symmetry than the relaxation allows."]}, "run_times": {"this_property": ["r²SCAN+rVV10 single point with band energies, 7 runs (22 atoms, 56 k-points): from 16 s (bands at 69 k-points) to 93 s (bands at 320 k-points) on 16 vCPUs, summing to 5.8 min.", "BoltzTraP2, band interpolation and Boltzmann transport, 4 runs (22 atoms, 4 bands): from 2 s (28 irreducible k-points) to 2 s (384 irreducible k-points) on 4 vCPUs, summing to 8 s.", "Together these used 94 vCPU-minutes."]}}